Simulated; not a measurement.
{"capacitor": "A film of polar (Pca2₁) Hf₀.₅Zr₀.₅O₂ (001), 8 cation planes thick, at the polar bulk's lattice, between Mo(110) electrodes, polarised upwards, with one O vacancy between cation planes 2 and 3, on a site that is fourfold in the bulk", "model": "It's a periodic stack at 0 K, which starts as one domain with abrupt, coherent interfaces, though the search may move their outermost anions. One slab of the electrode joins the film's top to the next image's bottom, which shorts the capacitor. The cell's area is 79.2 Å², each plane has 6 of the film's cations, and the electrodes are strained onto it. The alloy is one ordered arrangement, with the same composition in every layer, so its gap can differ from a random alloy's. Unless a change is named, the film starts stoichiometric, with each face ending in half of a plane of O, one for each outermost cation. Polarisation is counted from the cubic fluorite's, with every O kept between its two planes of cations.", "method": "Plane-wave PAW DFT in VASP 6.6.1 at 520 eV, with 2 irreducible k-points, Gaussian smearing of 0.15 eV and no spin. For each face the learned potential PET-MAD proposed structures, from a basin-hopping search of the registry and the outermost atoms' places, at one orientation of the electrode. Where it found several low ones, they were ranked by three DFT steps each, in a film of 6 cation planes whose middle was held as in the bulk. The whole stack's atoms and its third cell vector were then relaxed in r²SCAN+rVV10, with PET-MAD proposing the steps. Every other method is a single point on that structure. In that relaxed stack PET-MAD tried 6 anions to take. After three DFT steps its best starts had -1.88 eV (where the defect left its sort of site), 0.23 eV (from the unrelaxed site), 0.09 eV, 0.51 eV and 0.00 eV (from the unrelaxed site) over the one that was relaxed in r²SCAN+rVV10, as a neutral cell. The defect repeats every 79 Å² (1.3×10¹⁴ cm⁻²), with its nearest image 5.2 Å away. A defect can trade electrons with the electrodes, and a charged one is then a sheet of charge, which can cost more than a dilute one would. The O goes to O₂ at 0 K, with no zero-point energy or correction of the molecule's binding. Where atoms took each other's sites, the defect is given where it ended. The emptied site is carried with the cation planes beside it. The bands' shifts are those of the electrostatic potential at the cations. A barrier is the distance from the Fermi level to the film's band edge, extrapolated to its outermost cations along the straight line of the electrostatic potential at its middle's atoms, whose slope is the field. In a polar (001) fluorite that line is fitted with a tail from each face, which falls to 31% a plane, so its field is the one that the middle would have without the faces' distortions. r²SCAN+rVV10's edges are those of a crystal that repeats the film's middle, on a Γ-centred mesh and without spin–orbit coupling. A layer's offset is null where it lacks a fifth or more of the bulk's anions.", "known_errors": "These energies have no measured values to be checked against. Faces of nearly the same energy can have very different barriers, and the search can miss a lower one. Between HfO₂, Hf₀.₅Zr₀.₅O₂ and ZrO₂ on one electrode, beyond the usual shift between those films, 30% of the barriers differed by over 0.25 eV (14% of their mean), and the worst by 2.5 eV, which can reverse the change on switching. So such a difference may come from the face that was found, and not from the film or electrode.", "numerical_checks": "The relaxation took 4 DFT points, and left a largest force of 0.026 eV/Å. A single point with spin ended with no moment over 0.05 µB.", "the_film's_bulk": {"lattice": "stress-free", "atoms_in_its_cell": 12, "that_cell's_r²SCAN+rVV10_edges_A": [5.245, 5.035, 5.057], "angles_deg": [90.0, 90.0, 90.0], "gaps_eV": {"r²SCAN+rVV10": 4.59, "PBEsol": 4.03, "LDA": 3.97, "RPBE": 4.14, "TASK": 5.33, "HSE06": 5.75}, "the_polar_phase's_r²SCAN+rVV10_polarisation_across_the_film_uC_per_cm2": 54.7, "its_PBEsol_optical_permittivity": 5.22}, "the_electrodes": {"crystal": "bcc Mo", "face": "Mo(110)", "r²SCAN+rVV10_bulk_a_b_c_A": [3.14, 3.14, 3.14], "principal_strains_to_fit_the_film_percent": [2.6, 0.7], "atomic_planes": 5, "atoms_in_its_first_plane": {"Mo": 11}}, "energy_to_make_it_eV": {"r²SCAN+rVV10": 6.43, "PBEsol": 5.95, "LDA": 6.4, "RPBE": 5.46, "the_methods_agree_in_sign": "yes", "PBEsol_on_a_finer_k-mesh": 5.95}, "without_the_defect": {"outcome": "It stays polar, with 98% of the bulk's polarisation across its middle.", "r²SCAN+rVV10_barriers_at_the_bottom_and_top_eV": {"for_electrons": [1.57, 1.49], "for_holes": [3.03, 3.11]}, "r²SCAN+rVV10_upward_field_MV_per_cm": -0.4}, "r²SCAN+rVV10_surroundings": {"the_emptied_site": {"height_above_the_bottom_cation_plane_A": 3.74, "its_nearest_atoms_before_A": "Zr 2.12; Zr 2.14; Hf 2.23; Hf 2.30; O 2.51; O 2.53; O 2.55; O 2.62", "and_after_A": "Zr 2.09; Zr 2.16; Hf 2.22; O 2.40; O 2.42; Hf 2.46; O 2.49; O 2.50"}, "electrons_that_the_electrode's_own_atoms_gain_at_the_bottom_and_top_by_Bader": [0.03, 0.01], "cation_planes_from_the_bottom": {"height_A": [0.0, 2.49, 5.03, 7.55, 10.08, 12.61, 15.13, 17.62], "cations'_offset_above_their_layer's_anions_A": [null, 0.25, 0.28, 0.28, 0.29, 0.29, 0.28, null], "that_offset_in_the_bulk_A": [0.29, 0.29, 0.29, 0.29, 0.29, 0.29, 0.29, 0.29], "states_at_the_Fermi_level_per_eV_and_cation": [0.099, 0.066, 0.054, 0.0023, 0.00021, 0.00069, 0.0085, 0.17], "cations'_mean_Bader_charge_e": [2.44, 2.56, 2.59, 2.67, 2.67, 2.67, 2.66, 2.27], "that_offset_without_the_defect_A": [null, 0.27, 0.28, 0.28, 0.29, 0.29, 0.28, null], "the_defect's_shift_of_the_bands_against_the_Fermi_level_eV": [0.0, 0.09, 0.1, 0.02, 0.02, 0.01, 0.01, 0.0]}}, "r²SCAN+rVV10_structure": {"formula": "O95Hf24Zr24Mo55", "cell_A": [[5.245, 0.0, 0.0], [0.005, 15.105, 0.0], [1.443, 2.69, 31.634]], "only_these_atoms_are_printed": "those within 4.5 Å of the defect", "the_emptied_site_x_y_z_A": [3.84, 3.63, 3.74], "atoms_x_y_z_A": "Zr 2.66 2.54 0.02; Hf 5.13 5.00 0.13; O 0.88 1.54 0.57; O 3.42 5.98 0.67; O 3.57 0.98 0.84; O 1.47 3.92 1.09; O 4.09 3.62 1.36; Hf 0.27 2.48 2.36; Zr 2.85 15.00 2.52; Zr 2.71 5.01 2.52; O 2.04 1.65 3.13; O 4.50 5.96 3.20; O 4.60 0.97 3.30; O 1.87 6.66 3.33; O 1.08 3.92 3.66; Hf 5.07 5.01 4.97; Zr 2.47 2.65 4.99; Hf 5.10 15.04 5.07; Zr 2.45 7.69 5.07; O 3.33 0.92 5.71; O 0.72 1.64 5.72; O 0.68 6.70 5.76; O 3.35 6.01 5.76; O 4.05 3.59 6.15; O 1.41 4.03 6.23; Hf 0.18 2.66 7.50; Zr 2.79 5.01 7.53"}, "run_times": ["r²SCAN+rVV10 relaxation of the film's bulk crystal in VASP (12 atoms): 974 s on 32 vCPUs (AMD EPYC).", "r²SCAN+rVV10, PBEsol, LDA, RPBE, TASK band edges of the film's bulk crystal in VASP (12 atoms): 110 s on 32 vCPUs (AMD EPYC).", "HSE06 band edges of the film's bulk crystal in VASP (12 atoms): 2,856 s on 32 vCPUs (AMD EPYC).", "r²SCAN+rVV10 Berry phases and PBEsol optical permittivity of the film's bulk crystal in VASP (12 atoms): 1,084 s on 32 vCPUs (AMD EPYC).", "r²SCAN+rVV10 relaxation of an electrode's bulk crystal in VASP (2 atoms): 164 s on 16 vCPUs (AMD EPYC).", "r²SCAN+rVV10 relaxation and single points of a molecule in VASP (2 atoms): 313 s on 16 vCPUs (AMD EPYC).", "search for an interface's structure with the learned potential PET-MAD, 2 runs (127 atoms): 973 to 1,125 s each on 32 vCPUs (AMD EPYC).", "first relaxation of a capacitor with the learned potential PET-MAD, 8 runs (163 to 199 atoms): 22 to 30 s each on 8 vCPUs (AMD EPYC).", "r²SCAN+rVV10 relaxation of a capacitor in VASP, with steps from PET-MAD, 13 runs (163 to 199 atoms): 1,521 to 5,478 s each on 32 vCPUs (AMD EPYC, Intel Xeon).", "search for a defect's site with the learned potential PET-MAD, 2 runs (199 atoms): 119 to 174 s each on 32 vCPUs (AMD EPYC).", "r²SCAN+rVV10 single point of a capacitor in VASP, with Bader charges by critic2, 2 runs (198 to 199 atoms): 2,092 to 2,447 s each on 32 vCPUs (AMD EPYC, Intel Xeon).", "PBEsol, LDA, RPBE single points of a capacitor in VASP, 2 runs (198 to 199 atoms): 2,038 to 2,089 s each on 32 vCPUs (AMD EPYC).", "PBEsol single point of a capacitor in VASP, 2 runs (198 to 199 atoms): 1,332 to 1,959 s each on 32 vCPUs (AMD EPYC).", "r²SCAN+rVV10 single point of a capacitor with spin in VASP, 2 runs (198 to 199 atoms): 3,522 to 4,545 s each on 32 vCPUs (AMD EPYC).", "TASK single point of a capacitor in VASP (199 atoms): 3,344 s on 32 vCPUs (AMD EPYC).", "r²SCAN+rVV10 band edges and Berry phase of a crystal that repeats the film's middle in VASP (12 atoms): 83 s on 32 vCPUs (AMD EPYC)."]}